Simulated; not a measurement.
{"step": "SiClF* → SiF* + Cl*", "face": "NiSi(010)", "method": "r²SCAN+rVV10 single points in two plane-wave PAW programs, our DFT code and VASP 6.6.1 (at 600 eV, mostly on its GW or hard potentials, with real-space projectors and from a rough start in RPBE), on a saddle and the minima on its two sides, as rev-vdW-DF2 made them from a learned potential's path. They share the slab of 80 atoms, the k-mesh and the smearing. Both values are without spin, so that they can be compared. rev-vdW-DF2 found no moment at the saddle, though r²SCAN may have a lower, magnetic state. The minima needn't be the lowest states of the reactants and products, and a star marks what is adsorbed. This tests the programs, and says nothing of the functional's own error.", "bonded": {"before": "Si to 2 Ni and 1 Si; Cl to 1 Ni", "top": "Si to 2 Ni and 1 Si; Cl to 1 Si", "after": "Si to 2 Ni and 1 Si; Cl to 1 Si"}, "top_above_the_minimum_before_it_eV": {"our DFT code": 0.057, "VASP": 0.065, "difference": "0.008 eV, of values near zero"}, "top_above_the_minimum_after_it_eV": {"our DFT code": 0.452, "VASP": 0.465, "difference": "0.013 eV, 2.8% of their mean size"}, "run_times": ["r²SCAN+rVV10 single point on a slab in our DFT code, with a search for lower electronic states, 3 runs (83 atoms): 94 to 271 s each on 16 vCPUs (AMD EPYC, Intel Xeon)."]}